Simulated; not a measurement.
{"reaction": "MoOF4 + Si(NH2)(OSiH3)3 → Mo(OSi(OSiH3)3)(NH2)F4", "site": "Si(NH2)(OSiH3)3 stands for an amino group on oxide. The surface is silicon oxynitride.", "what": "Addition across Mo=O. It breaks Si–N, and makes Mo–N and Si–O.", "about": "In area-selective deposition, unwanted growth often starts at a few sites or flaws of the surface that should stay bare. This is one first reaction at such a site, of a precursor, a fragment of one, an inhibitor, a co-reactant or a by-product. The second reactant is a small molecule that stands for one site of a surface, and its other groups only cap the bonds that would go on into the solid. It's free in the gas, so it lacks the solid's stiffness, crowding and neighbouring sites, and a cap that bends round and binds can set a value or a trend. Each molecule is taken as a monomer, though some dimerise, as many of Al's do. The entropies and rates are those of two free molecules, so they don't give a chance of sticking to a surface. The reaction was listed by rule, so the same pair may react faster in another way, and its molecules may never have been made. A complex may be held by a cap, and needn't be the lowest. Formulas show which atoms were joined at the start, and no multiple bonds.", "method": {"program": "PySCF 2.15.1, in Gaussian basis sets with density fitting. Elements beyond Kr have scalar-relativistic core potentials, and lighter ones no relativity.", "search": "The learned potential OrbMol-v2 searched each molecule's shapes, conformers and spins. It sought the path from random guesses with the bonds half made, and by drawing the free molecules together, and followed each saddle down on both sides. Isomers of one complex are taken to interconvert freely.", "structures": "The lowest few forms of each molecule and the lowest path's saddles were relaxed in ωB97X-D3(BJ), in def2-TZVP with def2-SVP on C and H. So were that path's intermediates, and the reactants' complex and the deepest one where the potential binds them by over 34 kJ/mol, in one whole spin. That functional also gave the harmonic vibrations (by finite differences), the dipoles, the Mayer bond orders and the Hirshfeld charges, whose free atoms are spherical, spin-restricted Hartree–Fock ones.", "energies": "Single points on those structures in def2-TZVPD, with no counterpoise correction. ωB97M-V is the main method, and each molecule has the spin that is lowest in it. Open shells are unrestricted, and so is a singlet saddle, pair's complex or molecule with a partly filled d shell, where ωB97X-D3(BJ) finds that lower. Those states were tested for stability only in that functional, from which the others start. The d⁰ molecules of Cr, Ru and Os were tested too, unless a doubt says otherwise, but are taken as open shells only where all four functionals prefer that by 8 kJ/mol or more, since exact exchange favours it. Other singlet molecules are restricted and untested. r²SCAN has no exact exchange, and usually puts barriers too low. Spin–orbit coupling is left out, but for the levels of free O, OH and halogen atoms, which are from separate first-order PBE0 runs in our DFT code.", "thermal_terms": "Ideal gases at 1 bar, of rigid rotors with unscaled harmonic vibrations, each in one conformer. The entropy of modes under about 100 cm⁻¹ is damped by Grimme's formula. All the methods share these terms.", "rates": "Transition-state theory from the free reactants over each saddle, with Eckart's tunnelling. That is in series with their meeting, as hard spheres 5 Å across, and with the products' parting, by detailed balance with such a meeting (or for a single product, with its falling apart at kT/h). They're forward rates, in the limit of high pressure, with any complex in a steady state. An error of 10 kJ/mol changes one eightfold at 300 °C. The shared entropies' error can be tenfold too, and isn't in the spread."}, "known_errors": ["Against measurements on small molecules, ωB97M-V missed three of our five marks. Its reaction enthalpies are off by 7 kJ/mol on average (8%) in 27 cases with no transition metal, which passed, and by 20 (24%) in 14 with one, which missed. Its 16 rates of abstraction are off threefold on average, which passed. Its 12 other rates are off twentyfold, and their changes between like cases by 106%, which missed. The worst are its only two of transition metals: Ti(NMe2)4 with NH3 is ten million times too slow, for no known reason, and Fe(CO)4 with H2, which changes spin, 20,000 times too fast. Its 20 activation energies are off by 7 kJ/mol (42%), which missed. In that order CCSD(T), which lacks that Ti case, is off by 6%, 16%, elevenfold, eightfold and 21%. Four more cases have no calculated rate. Nearly all the rates are of silanes and germanes, and none is of Mo, W, Ru, Rh or Ir, nor of an exchange between centres, a silylation, an addition to an oxo or a transfer of O.", "In 47 random cases with a rate, most of them small, a separate search from other random starts gave one over ten times higher in 1 (2%), by 300,000 times, and over ten times lower in 2.", "DFT refines only the potential's lowest saddle for a stage, unless that fails. ", "No site's model was checked against a measurement on a surface. So a small difference between two sites may be chance."], "molecules": {"MoOF4": {"spin": "singlet", "charges_e": ["Mo +1.13"], "dipole_D": 0.24, "symmetry_number": 4}, "Si(NH2)(OSiH3)3": {"spin": "singlet", "reacting_bonds": ["Si–N 1.70 Å, order 1.31"], "charges_e": ["Si +0.58"], "dipole_D": 1.16, "symmetry_number": 1}, "Mo(OSi(OSiH3)3)(NH2)F4": {"spin": "singlet", "reacting_bonds": ["Mo–N 1.91 Å, order 1.38", "Si–O 1.68 Å, order 0.95"], "charges_e": ["Mo +1.05", "Si +0.62"], "dipole_D": 4.2, "symmetry_number": 1}}, "the_parted_bond_in_the_product": "Si–N 3.51 Å, order 0.00", "reaction_enthalpy_at_298_K_kJ_mol": {"ωB97M-V": -13.1, "PW6B95-D3(BJ)": -30.2, "PBE0-D3(BJ)": -18.9, "r²SCAN-D4": -32.0, "range": "18.9 kJ/mol, 80% of their mean size", "signs": "agree"}, "of_which_zero_point_kJ_mol": 8.6, "reaction_entropy_at_298_K_J_mol_K": -202.4, "ωB97M-V_reaction_free_energy_at_1_bar_kJ_mol": {"100 °C": 62.8, "200 °C": 83.4, "300 °C": 103.8, "400 °C": 124.1}, "paths": [{"whole_spin": "singlet", "tries": 224, "path": "The lowest found. A lower one may exist.", "stages": [{"saddle_between": "the reactants' complex and the product, by descents on the potential, whose saddle is like this one", "imaginary_mode_cm-1": "285i", "enthalpy_over_the_free_reactants_at_298_K_kJ_mol": {"ωB97M-V": 86.7, "PW6B95-D3(BJ)": 79.3, "PBE0-D3(BJ)": 82.3, "r²SCAN-D4": 66.6, "range": "20.1 kJ/mol, 26% of their mean size", "signs": "agree"}, "of_which_zero_point_kJ_mol": 5.5, "entropy_at_298_K_J_mol_K": -215.0, "parting": ["Si–N 2.27 Å, order 0.42"], "forming": ["Mo–N 2.02 Å, order 0.98", "Si–O 1.73 Å, order 0.79"], "charge_on_the_first_reactants_atoms_e": -0.01, "structure_Å": "Mo 0.00 0.00 0.00; F -1.72 -0.48 0.41; F -0.55 0.85 -1.56; F -0.13 1.63 0.83; F 0.34 -1.45 -1.06; O 0.83 -0.75 1.41; N 1.89 0.57 -0.43; H 2.11 1.56 -0.35; H 2.32 0.16 -1.24; Si 2.54 -0.51 1.45; O 2.82 -1.35 2.86; Si 1.94 -2.22 3.94; H 2.88 -2.78 4.94; H 0.95 -1.35 4.61; H 1.23 -3.33 3.25; O 3.37 -1.41 0.38; Si 4.25 -2.79 0.67; H 3.39 -3.83 1.27; H 4.74 -3.25 -0.65; H 5.40 -2.50 1.56; O 3.00 0.98 1.89; Si 3.53 1.49 3.38; H 2.53 1.19 4.43; H 4.83 0.84 3.71; H 3.72 2.96 3.27"}]}], "rates": {"°C": [100, 200, 300, 400], "log10_rate_constant_cm3_per_molecule_and_s": {"ωB97M-V": [-29.8, -27.1, -25.3, -24.0], "PW6B95-D3(BJ)": [-28.7, -26.2, -24.6, -23.4], "PBE0-D3(BJ)": [-29.2, -26.6, -24.9, -23.6], "r²SCAN-D4": [-27.0, -24.8, -23.4, -22.4], "range": [2.8, 2.3, 1.9, 1.6]}, "ωB97M-V_log10_chance_per_collision": [-20.1, -17.5, -15.7, -14.4], "ωB97M-V_limited_at_300_°C_by": "a saddle", "ωB97M-V_tunnelling_factor_at_the_highest_saddle": [1.1, 1.0, 1.0, 1.0]}, "run_times": ["search over shapes, conformers and spins, with the learned potential OrbMol-v2, 2 runs (6 to 19 atoms): 22 to 65 s each on 4 vCPUs (AMD EPYC, Intel Xeon).", "ωB97X-D3(BJ) relaxations and vibrations, and single points in four functionals, in PySCF (6 atoms): 175 s on 8 vCPUs (AMD EPYC).", "ωB97X-D3(BJ) relaxations and vibrations, and single points in four functionals, in PySCF (19 atoms): 1,183 s on 16 vCPUs (AMD EPYC).", "search over shapes, conformers and spins, with the learned potential OrbMol-v2 (25 atoms): 186 s on 16 vCPUs (AMD EPYC).", "ωB97X-D3(BJ) relaxations and vibrations, and single points in four functionals, in PySCF (25 atoms): 7,731 s on 32 vCPUs (Intel Xeon).", "search for a reaction's path, with the learned potential OrbMol-v2, 2 runs (25 atoms): 1,503 to 1,516 s each on 16 vCPUs (AMD EPYC).", "ωB97X-D3(BJ) saddle search and vibrations, and single points in four functionals, in PySCF (25 atoms): 3,225 s on 32 vCPUs (AMD EPYC).", "ωB97X-D3(BJ) relaxation of a complex, its vibrations, and single points in four functionals, in PySCF (25 atoms): 4,244 s on 32 vCPUs (AMD EPYC)."]}